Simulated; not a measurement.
{"material": "amorphous Si₄₂Al₃₀Mg₁₅Y₁₃ oxynitride with 21% N", "family": "silicate, aluminate and oxynitride glasses", "design": {"Al": 30, "Mg": 15, "Sr": 0, "La": 0, "Y": 13, "Sc": 0, "Ta": 0, "Ti": 0, "nitrogen": 21}, "nominal_atomic_percent": {"Si": 16.94, "Al": 12.1, "Mg": 6.05, "Y": 5.24, "O": 47.14, "N": 12.53}, "method": "One small cell of this glass, which a learned potential quenched from the melt. r²SCAN in the DFT code relaxed the atoms without spin, in a cell whose volume the potential had set, and HSE06 was run on the result. A gap lies between a cell's highest filled and lowest empty levels at Γ, so tail and defect states count. The formation energy is from the elements' crystals and O₂ and N₂ molecules, with no correction. The quench is many orders of magnitude faster than any real melt's, and the glass has no hydrogen or pores, so a deposited film may be denser or lighter. This composition may crystallise, unmix or lose nitrogen when it is really melted.", "check_against_measurements": "None of these values has been checked against measurements.", "atoms_in_the_cell": {"Al": 10, "Mg": 5, "N": 10, "O": 39, "Si": 14, "Y": 4}, "shows_crystalline_order": false, "formation_energy_ev_per_atom": -2.69, "r2scan_gap_ev": 3.75, "hse06_gap_ev": 4.681, "relaxation": {"converged": true, "steps": 11, "energy_change_ev": -0.127, "largest_force_left_ev_per_angstrom": 0.034}, "structure_from_the_learned_potential": {"cubic_cell_side_angstrom": 10.052, "positions_angstrom": {"Al": [[8.226, 6.02, 1.603], [0.6, 7.882, 8.816], [8.226, 3.209, 4.482], [4.232, 3.378, 0.223], [1.11, 5.912, 0.467], [2.752, 4.04, 2.74], [6.489, 1.555, 6.947], [9.589, 0.871, 0.49], [2.098, 1.336, 0.934], [7.574, 7.393, 8.867]], "Mg": [[1.7, 5.608, 6.733], [4.494, 5.778, 8.006], [0.743, 7.638, 3.55], [5.445, 6.308, 0.952], [4.45, 4.947, 5.059]], "N": [[8.142, 4.992, 5.184], [6.39, 0.092, 1.037], [7.912, 5.714, 8.094], [2.258, 1.86, 6.853], [5.756, 2.751, 1.044], [1.41, 9.168, 7.678], [1.351, 7.739, 0.456], [7.3, 7.334, 0.673], [9.67, 1.062, 7.283], [0.76, 5.956, 8.554]], "O": [[2.5, 8.632, 5.259], [2.566, 3.696, 4.53], [6.395, 1.261, 8.717], [9.433, 3.534, 8.429], [4.292, 6.886, 4.46], [9.013, 9.374, 0.909], [6.634, 2.904, 3.659], [9.263, 6.476, 2.956], [3.38, 4.338, 7.031], [6.867, 0.106, 5.967], [5.976, 7.883, 8.308], [7.442, 8.802, 3.028], [6.795, 5.086, 2.028], [0.001, 9.329, 4.131], [1.315, 1.495, 4.323], [0.612, 1.064, 1.971], [8.321, 2.003, 0.384], [4.104, 9.457, 7.266], [7.686, 7.461, 6.037], [9.604, 3.928, 3.52], [0.683, 6.177, 5.002], [3.768, 2.355, 8.944], [2.565, 8.232, 2.784], [5.781, 5.719, 6.416], [1.048, 1.188, 9.519], [7.806, 2.66, 6.354], [9.365, 5.278, 0.431], [1.906, 5.249, 1.847], [4.185, 7.762, 0.691], [4.512, 5.038, 9.821], [3.054, 9.95, 0.783], [8.711, 1.46, 3.956], [4.718, 9.413, 4.121], [2.909, 2.796, 1.42], [5.006, 2.372, 6.522], [3.121, 7.029, 7.212], [4.532, 4.33, 2.984], [8.99, 8.334, 8.359], [0.304, 3.381, 6.01]], "Si": [[7.445, 5.854, 6.426], [9.292, 2.661, 7.086], [7.54, 8.884, 1.409], [9.489, 5.398, 4.235], [0.09, 0.788, 3.556], [6.769, 1.591, 0.28], [2.737, 8.349, 1.12], [1.184, 0.825, 7.831], [1.651, 2.622, 5.403], [3.659, 2.728, 7.358], [9.334, 5.116, 8.776], [2.777, 8.592, 6.885], [3.588, 8.271, 4.078], [5.972, 3.732, 2.41]], "Y": [[5.64, 8.206, 6.079], [9.018, 9.227, 6.227], [6.478, 0.532, 3.576], [4.923, 9.48, 9.396]]}}, "structure_relaxed_by_dft": {"cubic_cell_side_angstrom": 10.052, "positions_angstrom": {"Al": [[8.225, 5.988, 1.581], [0.601, 7.928, 8.864], [8.312, 3.179, 4.482], [4.235, 3.398, 0.216], [1.123, 5.921, 0.482], [2.753, 4.04, 2.749], [6.422, 1.542, 6.954], [9.565, 0.932, 0.482], [2.087, 1.351, 0.968], [7.586, 7.378, 8.855]], "Mg": [[1.765, 5.733, 6.727], [4.543, 5.816, 8.029], [0.721, 7.59, 3.437], [5.457, 6.331, 0.935], [4.453, 4.923, 5.105]], "N": [[8.176, 4.962, 5.179], [6.404, 0.089, 1.034], [7.932, 5.713, 8.084], [2.199, 1.927, 6.871], [5.729, 2.752, 1.06], [1.522, 9.222, 7.826], [1.316, 7.752, 0.523], [7.33, 7.338, 0.663], [9.643, 1.021, 7.342], [0.787, 6.002, 8.558]], "O": [[2.51, 8.689, 5.329], [2.486, 3.66, 4.513], [6.342, 1.279, 8.728], [9.525, 3.565, 8.333], [4.209, 6.851, 4.523], [9.004, 9.418, 0.827], [6.708, 2.887, 3.633], [9.242, 6.453, 2.938], [3.386, 4.396, 6.992], [6.84, 0.084, 5.986], [5.959, 7.839, 8.332], [7.494, 8.834, 3.003], [6.767, 5.096, 2.029], [0.005, 9.262, 4.09], [1.373, 1.371, 4.326], [0.584, 1.066, 1.976], [8.288, 2.053, 0.372], [4.183, 9.524, 7.264], [7.683, 7.438, 6.018], [9.594, 3.934, 3.426], [0.71, 6.135, 4.95], [3.739, 2.42, 8.926], [2.564, 8.229, 2.824], [5.802, 5.713, 6.409], [1.042, 1.26, 9.55], [7.757, 2.625, 6.388], [9.384, 5.269, 0.403], [1.949, 5.284, 1.867], [4.167, 7.772, 0.712], [4.519, 5.053, 9.828], [3.038, 9.962, 0.822], [8.74, 1.404, 4.0], [4.743, 9.341, 4.123], [2.902, 2.818, 1.417], [4.96, 2.394, 6.514], [3.209, 7.107, 7.248], [4.541, 4.286, 3.043], [9.002, 8.313, 8.314], [0.147, 3.206, 5.839]], "Si": [[7.468, 5.827, 6.418], [9.247, 2.605, 7.071], [7.571, 8.89, 1.382], [9.497, 5.371, 4.196], [0.103, 0.728, 3.564], [6.744, 1.6, 0.282], [2.725, 8.358, 1.159], [1.17, 0.855, 7.87], [1.594, 2.567, 5.366], [3.618, 2.781, 7.347], [9.368, 5.132, 8.747], [2.84, 8.67, 6.942], [3.55, 8.265, 4.135], [5.988, 3.721, 2.433]], "Y": [[5.63, 8.144, 6.081], [8.946, 9.223, 6.186], [6.459, 0.508, 3.527], [4.919, 9.465, 9.417]]}}, "run_times": ["a learned potential's quench at 7 K/ps in LAMMPS, 4 melts to a run, 4 runs (397 to 402 atoms): 3,281 to 5,429 s each on 4 vCPUs (AMD EPYC, Intel Xeon).", "a learned potential's quench of 6 small cells in LAMMPS (82 atoms): 214 s on 4 vCPUs (AMD EPYC).", "r²SCAN relaxation, 6 runs (79 to 82 atoms): 26 to 56 s each on 16 vCPUs (AMD EPYC, Intel Xeon).", "r²SCAN single point, 6 runs (79 to 82 atoms): 7 to 9 s each on 16 vCPUs (Intel Xeon).", "HSE06 single point, 6 runs (79 to 82 atoms): 19 to 29 s each on 16 vCPUs (Intel Xeon)."]}